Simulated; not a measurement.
{"title": "C dissolved in ZrB₂, between its sites and at its vacancies", "series": ["C in conducting borides, oxides and phosphides, at vacancies", "C in conducting borides, oxides and phosphides, between the sites", "Light impurities in ZrB₂, at B vacancies", "Light impurities in ZrB₂, at Zr vacancies", "Light impurities in ZrB₂, between the sites"], "method": "Plane-wave PAW DFT in VASP 6.6.1, in a neutral periodic cell of the ideal crystal, of fixed size, with no spin–orbit coupling. The supercells have no spin, though PBEsol tested the guest's main structures for a moment. The learned potentials PET-OMat-S 1.0 and PET-MAD-S 1.6 proposed structures and shaped the optimiser's steps, and give none of the values. r²SCAN relaxed them with quicker settings: a coarse 2×2×2 k-mesh, a smearing of 0.2 eV, a cutoff of 400 eV, and softer PAW datasets, some with fewer semicore shells. Those also gave the guest's force constants, by central differences with the host held still. Its final energies are single points at 500 eV, with the recommended or harder datasets, on a 5×5×4 mesh in the coarse mesh's density (Harris's energy), extrapolated from a smearing of 0.1 eV to none. For those each structure was given any symmetry that it had within 0.1 Å, and stretched to those datasets' lattice, which was relaxed at 800 eV. r²SCAN+rVV10, PBEsol and RPBE gave single points at those structures on the coarse mesh, stretched to each one's own lattice (for r²SCAN+rVV10 only to first order, by the pressure), and take r²SCAN's correction for the mesh and its force constants. Each relaxed its own gases and elements.", "search": "Each potential relaxed the guest from starts all over the crystal and within 2.8 Å of each vacancy, and shook the lowest forms. Forms with a neighbour of another element in the vacancy, and the guest at that neighbour's site, were also sought. r²SCAN screened the unlike low ones by single points, and relaxed the likeliest. A lower form can be missed, and the guest meets no other defect or guest. Twenty random cases were searched again, harder and from another seed but with the same potentials. They gave no lower interstitial, and one trap that was 0.04 eV lower. ", "definitions": "A solution energy is that of putting one guest atom in the crystal, in the lowest form found, and is positive where that costs energy. It's static unless it has the zero-point energies, of the guest and the gas alone. At a vacancy the guest may take the empty site or lie beside it, and the removed atom joins its own pure element (α-rhombohedral B; hexagonal close-packed Zr), so those energies are lower in a crystal that is poor in that element, and the sites are not for one equilibrium. A binding energy is that gained when an interstitial guest meets a vacancy that is already there. A solubility is the guests per host atom in equilibrium with 1 bar of each named gas, for an ideal gas and guests that don't meet. Above about −2 it only says how far the guest's activity must fall for the solution to be dilute, and any compound that the guest forms with the host would cap it. Values at a temperature count the guest's own harmonic vibrations and its equivalent places, but not the host's vibrations, expansion, melting or changes of phase, which can be worth a decade or two. A relaxation volume is the defect's swelling of the crystal at a fixed shape: the rise in the cell's pressure times its volume, over the bulk modulus for an even scaling of the perfect crystal. A free crystal's can differ much where the crystal is anisotropic or its atoms shift under pressure, and a small one even in sign. The strain energy is roughly what the even swelling would release, and hasn't been taken off.", "known_errors": "We found no sound measurement for this sort of guest and host, so these values are unchecked. In tests, a still finer mesh moved solution and binding energies by up to 0.07 eV (6%) in eight cases, harder datasets at 600 eV by up to 0.04 eV (1%) in six, and a self-consistent density moved five solution energies by up to 0.03 eV (1%). Seventeen metals' vacancies were within 3% of a second program's. The fine mesh's own correction can be 0.6 eV (20 to 60%), so the other methods, which borrow it, aren't wholly independent. The cell's size wasn't tested. Relaxation volumes come from the coarse mesh, and were up to 12% off for five interstitials, and probably about 20% for copper's vacancy, though one doubtful test gave 50%.", "host": {"name": "ZrB₂", "structure": "AlB₂ type", "space_group": "P6/mmm (191)", "r²SCAN lattice constants, Å": [3.168, 3.168, 3.551], "r²SCAN bulk modulus, under a uniform stretch with no relaxation, GPa": 243, "supercell": "192 sites, about 13 Å or more from their images", "formation energy, eV per atom": {"r²SCAN": -1.07, "r²SCAN+rVV10": -1.09, "PBEsol": -1.08, "RPBE": -0.99}, "r²SCAN mean Bader charges, e": {"Zr": 1.62, "B": -0.81}}, "forms": {"as an interstitial": {"solution energy, eV": {"from diamond": {"static": {"r²SCAN": 4.49, "r²SCAN+rVV10": 4.55, "PBEsol": 4.57, "RPBE": 4.35}}, "from CH₄, leaving H₂": {"static": {"r²SCAN": 5.83, "r²SCAN+rVV10": 5.77, "PBEsol": 5.86, "RPBE": 5.8}, "with zero-point energies": {"r²SCAN": 5.32, "r²SCAN+rVV10": 5.25, "PBEsol": 5.36, "RPBE": 5.3}}}, "agreement": "r²SCAN, r²SCAN+rVV10, PBEsol and RPBE put the static solution energy from diamond from 4.35 to 4.57 eV, a spread of 5% of r²SCAN's value.", "log₁₀ of the solubility in this form": {"under CH₄ and H₂": {"100 °C": {"r²SCAN": -68.8, "r²SCAN+rVV10": -67.8, "PBEsol": -69.3, "RPBE": -68.5}, "400 °C": {"r²SCAN": -35.8, "r²SCAN+rVV10": -35.3, "PBEsol": -36.2, "RPBE": -35.7}, "800 °C": {"r²SCAN": -20.4, "r²SCAN+rVV10": -20.0, "PBEsol": -20.6, "RPBE": -20.3}}}, "r²SCAN's lowest form": {"form": "The guest lies 0.91 Å from the nearest site, which is one of B.", "guest's nearest atoms' distances, Å": {"B": [1.39, 1.39]}, "guest's Bader charge, e": -2.5, "guest's Bader volume, Å³": 10.9, "quanta of the guest's vibrations, meV": [59, 64, 177], "relaxation volume, Å³": 11.8, "strain energy of the fixed cell, eV": 0.05, "atoms around the guest (x y z from it, Å)": "B 1.20 -0.70 0.00; B -1.20 0.70 0.00; Zr -0.78 -1.35 -1.72; Zr 0.78 1.35 -1.72; Zr -0.78 -1.35 1.72; Zr 0.78 1.35 1.72; B -2.55 -0.41 0.00; B 2.55 0.41 0.00; B -0.92 2.41 0.00; B 0.92 -2.41 0.00; B -0.77 -3.20 0.00; B -2.38 -2.26 0.00; B 2.38 2.26 0.00; B 0.77 3.20 0.00; Zr -2.46 1.42 -1.82; Zr 2.46 -1.42 -1.82; Zr -2.46 1.42 1.82; Zr 2.46 -1.42 1.82"}}, "at the B vacancy": {"lone vacancy's formation energy, eV": {"r²SCAN": 3.21, "r²SCAN+rVV10": 3.28, "PBEsol": 3.37, "RPBE": 3.08}, "solution energy, with the making of the vacancy, eV": {"from diamond": {"static": {"r²SCAN": 1.79, "r²SCAN+rVV10": 1.79, "PBEsol": 1.66, "RPBE": 1.72}}, "from CH₄, leaving H₂": {"static": {"r²SCAN": 3.14, "r²SCAN+rVV10": 3.01, "PBEsol": 2.95, "RPBE": 3.17}, "with zero-point energies": {"r²SCAN": 2.57, "r²SCAN+rVV10": 2.44, "PBEsol": 2.4, "RPBE": 2.62}}}, "binding energy, eV": {"static": {"r²SCAN": 5.9, "r²SCAN+rVV10": 6.04, "PBEsol": 6.28, "RPBE": 5.71}, "with zero-point energies": {"r²SCAN": 5.95, "r²SCAN+rVV10": 6.09, "PBEsol": 6.33, "RPBE": 5.76}}, "agreement": "r²SCAN, r²SCAN+rVV10, PBEsol and RPBE put the static binding energy from 5.71 to 6.28 eV, a spread of 10% of r²SCAN's value.", "log₁₀ of the vacancies per host atom that would trap half of the guests": {"100 °C": {"r²SCAN": -80.5, "r²SCAN+rVV10": -82.3, "PBEsol": -85.6, "RPBE": -77.8}, "400 °C": {"r²SCAN": -44.7, "r²SCAN+rVV10": -45.7, "PBEsol": -47.5, "RPBE": -43.2}, "800 °C": {"r²SCAN": -28.2, "r²SCAN+rVV10": -28.8, "PBEsol": -29.9, "RPBE": -27.2}}, "in r²SCAN": {"form": "The guest is on a site of B, 0.0 Å from its centre.", "guest's nearest atoms' distances, Å": {"B": [1.79, 1.79, 1.79]}, "guest's Bader charge, e": -2.03, "guest's Bader volume, Å³": 11.8, "quanta of the guest's vibrations, meV": [59, 68, 68], "relaxation volume, Å³": -2.6, "strain energy of the fixed cell, eV": 0.0, "atoms around the guest (x y z from it, Å)": "B -1.55 0.89 0.00; B 0.00 -1.79 0.00; B 1.55 0.89 0.00; Zr 0.00 1.82 1.78; Zr 1.58 -0.91 1.78; Zr -1.58 -0.91 1.78; Zr 0.00 1.82 -1.78; Zr 1.58 -0.91 -1.78; Zr -1.58 -0.91 -1.78; B 1.58 -2.72 0.00; B -1.57 2.73 0.00; B -3.15 -0.01 0.00; B -1.58 -2.72 0.00; B 3.15 -0.01 0.00; B 1.57 2.73 0.00"}}, "at the Zr vacancy": {"lone vacancy's formation energy, eV": {"r²SCAN": 5.21, "r²SCAN+rVV10": 5.39, "PBEsol": 5.7, "RPBE": 5.0}, "solution energy, with the making of the vacancy, eV": {"from diamond": {"static": {"r²SCAN": 8.66, "r²SCAN+rVV10": 8.74, "PBEsol": 8.5, "RPBE": 8.19}}, "from CH₄, leaving H₂": {"static": {"r²SCAN": 10.0, "r²SCAN+rVV10": 9.96, "PBEsol": 9.79, "RPBE": 9.63}, "with zero-point energies": {"r²SCAN": 9.44, "r²SCAN+rVV10": 9.4, "PBEsol": 9.24, "RPBE": 9.09}}}, "binding energy, eV": {"static": {"r²SCAN": 1.04, "r²SCAN+rVV10": 1.19, "PBEsol": 1.77, "RPBE": 1.16}, "with zero-point energies": {"r²SCAN": 1.09, "r²SCAN+rVV10": 1.24, "PBEsol": 1.82, "RPBE": 1.21}}, "agreement": "r²SCAN, r²SCAN+rVV10, PBEsol and RPBE put the static binding energy from 1.04 to 1.77 eV, a spread of 70% of r²SCAN's value.", "log₁₀ of the vacancies per host atom that would trap half of the guests": {"100 °C": {"r²SCAN": -16.1, "r²SCAN+rVV10": -18.1, "PBEsol": -26.0, "RPBE": -17.7}, "400 °C": {"r²SCAN": -9.6, "r²SCAN+rVV10": -10.7, "PBEsol": -15.1, "RPBE": -10.5}, "800 °C": {"r²SCAN": -6.7, "r²SCAN+rVV10": -7.3, "PBEsol": -10.1, "RPBE": -7.2}}, "in r²SCAN": {"form": "The guest is on a site of B, 0.01 Å from its centre. Site with no atom of its own within 0.7 Å: Zr (2.5 Å from the guest). An atom of B (3.4 Å from the guest) lies off the sites, or shares one.", "guest's nearest atoms' distances, Å": {"B": [1.72, 1.75, 1.78]}, "guest's Bader charge, e": -2.04, "guest's Bader volume, Å³": 12.6, "quanta of the guest's vibrations, meV": [58, 69, 78], "relaxation volume, Å³": -6.3, "strain energy of the fixed cell, eV": 0.02, "atoms around the guest (x y z from it, Å)": "B -1.48 0.87 0.01; B 1.50 0.89 0.01; B 0.00 -1.78 -0.02; Zr 1.55 -0.89 1.77; Zr -1.56 -0.90 1.77; Zr 0.00 1.81 -1.80; Zr 1.57 -0.91 -1.80; Zr -1.58 -0.92 -1.80; B -1.52 2.70 0.10; B 1.55 2.69 0.01; B -3.13 -0.01 0.00; B 3.13 -0.01 -0.01; B 1.57 -2.72 -0.01; B -1.59 -2.73 -0.01; B -0.56 2.81 1.77"}}}, "run_times": ["a perfect crystal, relaxed in r²SCAN in VASP, 5 runs (2 to 12 atoms): 45 to 417 s each on 32 vCPUs (AMD EPYC, Intel Xeon).", "a perfect crystal, relaxed in PBEsol in VASP, 4 runs (2 to 12 atoms): 49 to 209 s each on 32 vCPUs (AMD EPYC, Intel Xeon).", "a perfect crystal, relaxed in RPBE in VASP, 4 runs (2 to 12 atoms): 35 to 324 s each on 32 vCPUs (AMD EPYC, Intel Xeon).", "a perfect crystal, relaxed in r²SCAN+rVV10 in VASP, 4 runs (2 to 12 atoms): 68 to 400 s each on 32 vCPUs (AMD EPYC, Intel Xeon).", "a reference gas, relaxed in r²SCAN in VASP, with its vibrations, 2 runs (2 to 5 atoms): 197 to 443 s each on 16 vCPUs (AMD EPYC).", "a reference gas, relaxed in PBEsol in VASP, with its vibrations, 2 runs (2 to 5 atoms): 195 to 223 s each on 16 vCPUs (AMD EPYC).", "a reference gas, relaxed in RPBE in VASP, with its vibrations, 2 runs (2 to 5 atoms): 90 to 269 s each on 16 vCPUs (AMD EPYC, Intel Xeon).", "a reference gas, relaxed in r²SCAN+rVV10 in VASP, with its vibrations, 2 runs (2 to 5 atoms): 550 to 2,214 s each on 16 vCPUs (AMD EPYC).", "single points in r²SCAN and r²SCAN+rVV10 in VASP, with Bader charges by critic2, and r²SCAN's levels on the fine mesh, 9 runs (191 to 193 atoms): 3,002 to 15,037 s each on 32 vCPUs (AMD EPYC, Intel Xeon).", "a PBEsol single point in VASP, on the coarse mesh, 9 runs (191 to 193 atoms): 937 to 1,486 s each on 16 vCPUs (AMD EPYC, Intel Xeon).", "a RPBE single point in VASP, on the coarse mesh, 9 runs (191 to 193 atoms): 996 to 2,000 s each on 16 vCPUs (AMD EPYC, Intel Xeon).", "a search for forms and paths with the learned potential PET-OMat-S 1.0, which only proposes structures (193 atoms): 1,400 s on 8 vCPUs (AMD EPYC).", "a search for forms and paths with the learned potential PET-MAD-S 1.6, which only proposes structures (193 atoms): 3,983 s on 8 vCPUs (Intel Xeon).", "the choice of the next runs, with any further paths from the learned potential PET-OMat-S 1.0, 5 runs: 2 to 4 s each on 4 vCPUs (AMD EPYC, Intel Xeon).", "a r²SCAN single point in VASP, to screen a proposed structure, 20 runs (192 to 193 atoms): 737 to 2,254 s each on 16 vCPUs (AMD EPYC, Intel Xeon).", "a r²SCAN relaxation in VASP, with the guest's force constants, 5 runs (192 to 193 atoms): 2,378 to 4,028 s each on 32 vCPUs (AMD EPYC).", "a r²SCAN search for a saddle in VASP, with the guest's force constants and a descent to its ends, 3 runs (193 atoms): 3,570 to 15,158 s each on 32 vCPUs (AMD EPYC, Intel Xeon).", "a r²SCAN search for a saddle in VASP, from an elastic band, with the guest's force constants and a descent to its ends (193 atoms): 21,284 s on 32 vCPUs (Intel Xeon).", "PBEsol single points in VASP, with and without spin, 4 runs (192 to 193 atoms): 3,207 to 3,648 s each on 16 vCPUs (AMD EPYC, Intel Xeon).", "a search for single sites' forms with the learned potential PET-MAD-S 1.6, which only proposes structures, 2 runs (191 atoms): 997 to 1,148 s each on 4 vCPUs (AMD EPYC).", "a search for single sites' forms with the learned potential PET-OMat-S 1.0, which only proposes structures, 2 runs (191 atoms): 762 to 836 s each on 4 vCPUs (AMD EPYC).", "a r²SCAN relaxation in VASP, 2 runs (191 atoms): 1,220 to 1,252 s each on 32 vCPUs (Intel Xeon).", "a search for the guest's forms at a vacancy with the learned potential PET-OMat-S 1.0, which only proposes structures, 4 runs (192 atoms): 259 to 516 s each on 8 vCPUs (AMD EPYC, Intel Xeon).", "a search for the guest's forms at a vacancy with the learned potential PET-MAD-S 1.6, which only proposes structures, 2 runs (192 atoms): 556 to 727 s each on 8 vCPUs (AMD EPYC)."]}